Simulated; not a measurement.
{"material": "amorphous Si₄₉La₃₈Al₁₃ oxide", "family": "silicate, aluminate and oxynitride glasses", "design": {"Al": 13, "Mg": 0, "Sr": 0, "La": 38, "Y": 0, "Sc": 0, "Ta": 0, "Ti": 0, "nitrogen": 0}, "nominal_atomic_percent": {"Si": 17.85, "La": 13.84, "Al": 4.74, "O": 63.57}, "method": "One small cell of this glass, which a learned potential quenched from the melt. r²SCAN in the DFT code relaxed the atoms without spin, in a cell whose volume the potential had set, and HSE06 was run on the result. A gap lies between a cell's highest filled and lowest empty levels at Γ, so tail and defect states count. The formation energy is from the elements' crystals and O₂ and N₂ molecules, with no correction. The quench is many orders of magnitude faster than any real melt's, and the glass has no hydrogen or pores, so a deposited film may be denser or lighter. This composition may crystallise or unmix when it is really melted.", "check_against_measurements": "None of these values has been checked against measurements.", "atoms_in_the_cell": {"Al": 4, "La": 12, "O": 52, "Si": 14}, "shows_crystalline_order": false, "formation_energy_ev_per_atom": -3.282, "r2scan_gap_ev": 4.252, "hse06_gap_ev": 5.406, "relaxation": {"converged": true, "steps": 8, "energy_change_ev": -0.17, "largest_force_left_ev_per_angstrom": 0.02}, "structure_from_the_learned_potential": {"cubic_cell_side_angstrom": 10.628, "positions_angstrom": {"Al": [[4.257, 5.541, 2.551], [9.75, 6.023, 2.862], [9.775, 6.191, 8.329], [3.022, 2.219, 8.065]], "La": [[7.354, 3.903, 2.727], [2.59, 0.694, 4.575], [9.766, 3.144, 9.593], [6.766, 8.603, 4.258], [1.967, 7.622, 4.386], [7.582, 2.705, 6.402], [8.526, 9.72, 8.673], [3.332, 8.925, 1.227], [0.332, 3.966, 5.387], [9.219, 0.48, 1.72], [3.201, 2.057, 0.852], [1.899, 5.785, 10.516]], "O": [[10.221, 6.557, 6.679], [2.565, 9.262, 6.012], [7.921, 6.47, 2.568], [0.95, 5.434, 3.017], [4.747, 4.77, 6.502], [3.216, 6.084, 8.118], [5.418, 6.947, 5.054], [8.093, 8.053, 6.119], [6.966, 2.452, 8.623], [4.904, 4.647, 3.886], [2.511, 3.569, 7.099], [2.278, 9.627, 3.196], [8.174, 5.486, 8.57], [5.819, 6.906, 8.405], [7.228, 6.908, 10.572], [3.402, 0.729, 7.226], [3.11, 4.408, 1.809], [6.034, 8.249, 1.986], [0.3, 5.12, 9.073], [3.338, 6.997, 2.616], [8.896, 10.379, 4.002], [10.07, 6.437, 1.119], [1.708, 0.238, 0.475], [9.413, 9.089, 0.779], [1.636, 9.937, 8.524], [8.685, 2.595, 1.049], [1.015, 3.58, 0.926], [10.01, 7.235, 4.187], [1.248, 7.985, 0.266], [9.78, 7.683, 9.298], [1.634, 2.888, 3.495], [3.894, 7.178, 10.267], [4.269, 2.735, 9.18], [3.98, 8.764, 8.145], [6.633, 2.152, 4.179], [5.882, 2.337, 0.45], [7.334, 0.09, 10.375], [9.614, 3.338, 7.109], [9.342, 4.429, 3.63], [6.607, 0.525, 2.19], [10.394, 9.159, 5.874], [5.342, 10.435, 4.501], [4.271, 1.548, 2.906], [2.269, 5.626, 5.65], [8.664, 0.415, 6.618], [0.28, 1.091, 5.224], [5.727, 5.59, 1.603], [4.645, 0.117, 0.356], [1.672, 1.915, 9.155], [7.072, 4.73, 5.289], [10.123, 0.582, 9.589], [5.991, 4.645, 9.747]], "Si": [[10.249, 7.822, 0.283], [1.55, 4.061, 2.4], [5.688, 1.026, 3.51], [6.124, 0.667, 0.604], [9.712, 0.002, 5.407], [4.254, 7.262, 8.709], [5.584, 5.352, 5.201], [6.729, 6.887, 1.506], [9.6, 7.709, 5.709], [2.903, 9.796, 7.477], [6.823, 5.97, 9.295], [1.117, 0.421, 9.607], [3.182, 5.038, 6.822], [5.829, 3.052, 9.569]]}}, "structure_relaxed_by_dft": {"cubic_cell_side_angstrom": 10.628, "positions_angstrom": {"Al": [[4.212, 5.539, 2.58], [9.705, 6.028, 2.841], [9.776, 6.185, 8.297], [3.063, 2.235, 8.093]], "La": [[7.288, 3.921, 2.729], [2.583, 0.696, 4.583], [9.707, 3.15, 9.649], [6.736, 8.563, 4.293], [1.921, 7.628, 4.406], [7.563, 2.721, 6.399], [8.583, 9.739, 8.675], [3.365, 8.906, 1.256], [0.311, 3.986, 5.346], [9.24, 0.484, 1.786], [3.221, 2.056, 0.876], [1.91, 5.767, 10.457]], "O": [[10.24, 6.532, 6.645], [2.547, 9.302, 6.025], [7.877, 6.493, 2.579], [0.922, 5.439, 2.996], [4.777, 4.708, 6.507], [3.235, 6.106, 8.058], [5.377, 6.902, 5.051], [8.097, 8.043, 6.159], [7.036, 2.503, 8.661], [4.856, 4.607, 3.893], [2.517, 3.571, 7.132], [2.26, 9.631, 3.219], [8.169, 5.512, 8.573], [5.824, 6.893, 8.387], [7.203, 6.912, 10.594], [3.434, 0.746, 7.245], [3.066, 4.436, 1.763], [5.98, 8.262, 1.984], [0.272, 5.094, 9.05], [3.315, 7.016, 2.66], [8.857, 10.339, 4.048], [10.032, 6.428, 1.088], [1.704, 0.242, 0.541], [9.451, 9.104, 0.748], [1.691, 9.953, 8.58], [8.723, 2.58, 1.067], [0.947, 3.618, 0.88], [9.965, 7.24, 4.176], [1.259, 7.944, 0.271], [9.804, 7.685, 9.271], [1.615, 2.854, 3.397], [3.903, 7.178, 10.242], [4.317, 2.784, 9.182], [4.009, 8.772, 8.119], [6.679, 2.117, 4.176], [5.915, 2.343, 0.455], [7.33, 0.088, 10.346], [9.592, 3.344, 7.027], [9.316, 4.42, 3.596], [6.61, 0.513, 2.177], [10.411, 9.135, 5.868], [5.33, 10.433, 4.488], [4.293, 1.583, 2.922], [2.304, 5.582, 5.608], [8.696, 0.382, 6.666], [0.258, 1.077, 5.194], [5.689, 5.613, 1.638], [4.645, 0.132, 0.349], [1.776, 1.906, 9.234], [7.06, 4.711, 5.236], [10.177, 0.634, 9.605], [6.022, 4.66, 9.784]], "Si": [[10.255, 7.813, 0.266], [1.503, 4.072, 2.35], [5.704, 1.02, 3.51], [6.138, 0.664, 0.597], [9.709, 10.604, 5.422], [4.267, 7.268, 8.686], [5.569, 5.313, 5.184], [6.686, 6.905, 1.521], [9.59, 7.7, 5.71], [2.919, 9.816, 7.485], [6.825, 5.989, 9.31], [1.161, 0.436, 9.658], [3.207, 5.016, 6.796], [5.874, 3.069, 9.589]]}}, "run_times": ["a learned potential's quench at 7 K/ps in LAMMPS, 4 melts to a run, 4 runs (398 atoms): 3,718 to 3,807 s each on 4 vCPUs (AMD EPYC).", "a learned potential's quench of 6 small cells in LAMMPS (77 atoms): 210 s on 4 vCPUs (AMD EPYC).", "r²SCAN relaxation, 6 runs (77 to 82 atoms): 32 to 75 s each on 16 vCPUs (AMD EPYC, Intel Xeon).", "r²SCAN single point, 6 runs (77 to 82 atoms): 7 to 32 s each on 16 vCPUs (AMD EPYC, Intel Xeon).", "HSE06 single point, 6 runs (77 to 82 atoms): 51 to 130 s each on 16 vCPUs (AMD EPYC, Intel Xeon)."]}